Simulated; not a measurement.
{"formula": "Ti2Ru3Ga", "space_group": "P-3m1", "property": "orbital make-up of the electronic states", "method": {"name": "r²SCAN, with Löwdin's projections of the states", "program": "our DFT code", "known_error": "In our tests on 61 crystals, our DFT code and VASP agreed within 0.05 eV on a centre and 1 point on a share nine times in ten, but another choice of orbitals often changes a share by 10 to 60% of itself, and typically moves a centre by 0.1 eV, or by 0.3 for an early metal's d and 0.7 for a metal's p."}, "notes": ["Our DFT code projects the states on free atoms' orbitals, made orthogonal by Löwdin's method, and our own script averages over energy, so counts and shares are approximate.", "A shell's centre is the mean energy of the middle 80% of its filled states, over all its element's atoms, and its marks are the means around their 10% and 90% points. Its count includes its share of the bonds, so a formally empty shell has one too.", "Energies are from the Fermi level, and states are counted down to −12 eV, or −17 for Ti 3d, Ga 4s and Ga 4p. A shell may have gaps between its marks, so its centre is a mean and needn't be a level. Weight in a distant band can pull a mark far out, and the centre too.", "Densities of states are of both spins, and are converged to about 5%, except beside narrow peaks and in dips. Those at the Fermi level are averaged over about 0.1 eV, so beside a steep edge they take in its tail.", "The rest of the states lies in shells that aren't named, such as most elements' outer s, or in no orbital, as between the atoms. Most metals' empty p shells aren't projected on, so their neighbours' counts and shares take in part of that weight."], "values": {"filled_shells": {"Ti 3d": {"electrons_per_atom": 2.7, "centre_eV": -2.25, "lower_mark_eV": -4.2, "upper_mark_eV": -0.6}, "Ru 4d": {"electrons_per_atom": 7.4, "centre_eV": -2.31, "lower_mark_eV": -4.1, "upper_mark_eV": -0.7}, "Ga 4s": {"electrons_per_atom": 1.1, "centre_eV": -7.09, "lower_mark_eV": -8.3, "upper_mark_eV": -1.7}, "Ga 4p": {"electrons_per_atom": 2.3, "centre_eV": -3.37, "lower_mark_eV": -5.1, "upper_mark_eV": -0.8}}, "states_at_the_fermi_level_per_eV_per_atom": 0.53, "mean_states_per_eV_per_atom_in_ranges_from_the_fermi_level": {"−1.5 to 0 eV": 1.09, "−0.3 to 0 eV": 0.67, "0 to 0.3 eV": 0.43, "0 to 1.5 eV": 0.21}, "shares_at_the_fermi_level_percent": {"Ru 4d": 46, "Ti 3d": 26, "Ga 4p": 12, "Ga 4s": 2, "the rest": 14}, "states_at_the_fermi_level_per_eV_per_atom_of_its_element": {"Ti 3d": 0.42, "Ru 4d": 0.49, "Ga 4s": 0.057, "Ga 4p": 0.4}}, "structure": {"cell": {"a": 4.306, "c": 10.503}, "sites": [["Ti", "1a", 0, 0, 0], ["Ti", "1b", 0, 0, 0.5], ["Ti", "2d", "1/3", "2/3", 0.176], ["Ru", "2c", 0, 0, 0.2468], ["Ru", "2d", "1/3", "2/3", 0.4182], ["Ru", "2d", "1/3", "2/3", 0.9176], ["Ga", "2d", "1/3", "2/3", 0.6666]], "relaxed_in": "r²SCAN", "starting_structure": "a guess, made by putting other elements into another crystal's structure, and relaxing or resizing it with learned potentials"}, "ground_state": {"method": "r²SCAN", "program": "our DFT code", "energy_above_hull_meV_per_atom": 0, "magnetic_order": "none"}, "notes_on_the_results": {"notes": ["Within 1.5 eV of the Fermi level the density of states, per eV and atom and averaged over about 0.1 eV, is highest (1.51) at −1.30 eV. Within 1.5 eV of the Fermi level it is lowest (0.004) at +0.70 eV."]}, "run_times": {"this_property": ["Our DFT code, r²SCAN single point with density of states (12 atoms, 400 k-points, 2,268-point k-mesh for the density of states): 27 s on 16 vCPUs (AMD EPYC)."]}}